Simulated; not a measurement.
{"formula": "Ti9S2", "space_group": "I4_1/amd", "property": "magnetic ground state among collinear orders", "method": {"name": "r²SCAN", "program": "dft", "known_error": "On metals with no moment on V to Ni or in an f shell in our tests, it told rightly whether a magnet has a net moment or is an antiferromagnet in 4 of 7, gave moments to 7 of 18 that have no magnetic order, and made weak magnets' moments several times too large. Its competing phases and elements may have used any of our builds. Put on one zero, their energies agreed within 0.13 meV per atom in nine of ten, but about one magnetic run in fifty ended in another state."}, "notes": ["The moments are spins alone, and a site's is that within a sphere whose radius is about 0.4 of its atom's shortest bond.", "A label such as Ti1 counts that element's sites, in the structure's order.", "r²SCAN can give a metal moments that are too large, or that the real one lacks, and can choose the wrong order."], "caution": "Some of these results are doubtful; see the notes after them.", "values": {"magnetic_order": "ferromagnetic", "kind_of_order_is_decided_in_this_method": true, "net_moment_μB_per_formula_unit": 0.5, "magnetisation_T": 0.033, "site_moments_μB": {"Ti1": 0.65, "Ti2": 0.1, "Ti3": -0.2, "Ti4": -0.04}, "spin_polarisation_at_fermi_level_percent": -6, "list_of_orders": [{"order": "parallel spins", "energy_meV_per_magnetic_atom": 0}, {"order": "spins opposed in none of the Ti1–Ti1 pairs at 4.50 Å and half at 4.72 Å", "energy_meV_per_magnetic_atom": 10.7}, {"order": "spins opposed in none of the Ti1–Ti1 pairs at 4.50 Å and all at 4.72 Å", "energy_meV_per_magnetic_atom": 13.3}, {"order": "spins opposed in half of the Ti1–Ti1 pairs at 4.50 Å and none at 4.72 Å (0.5 μB on Ti)", "energy_meV_per_magnetic_atom": 15.0}, {"order": "spins opposed in all of the Ti1–Ti1 pairs at 4.50 Å and none at 4.72 Å (0.5 μB on Ti)", "energy_meV_per_magnetic_atom": 16.7}]}, "structure": {"origin_choice": 2, "cell": {"a": 8.985, "c": 17.561}, "sites": [["Ti", "8e", 0, 0.25, 0.0094], ["Ti", "16f", 0.1739, 0, 0], ["Ti", "16h", 0, 0.0329, 0.8558], ["Ti", "16h", 0, 0.0842, 0.5689], ["Ti", "16h", 0, 0.1046, 0.2994], ["S", "16g", 0.2745, 0.5245, 0.875]], "relaxed_in": "r²SCAN", "starting_structure": "a guess, made by putting other elements into another crystal's structure, and relaxing or resizing it with learned potentials"}, "ground_state": {"method": "r²SCAN", "program": "dft", "energy_above_hull_meV_per_atom": 21}, "notes_on_the_results": {"notes": ["By their coarse meshes of k-points, the list's energies can be several meV off.", "The polarisation is averaged over about 0.1 eV, and is negative since it favours the minority spin.", "This is the lowest state found from eight collinear starts. The list's distances and energies, per magnetic atom, are from rougher runs with fewer k-points, on the structure relaxed from parallel spins. With the two compared states relaxed and with the full k-points, the best other state lies 9.5 meV per magnetic atom higher. The list leaves out further states, from +21 up. The atoms that count as magnetic here are 1/9 of the Ti."]}}